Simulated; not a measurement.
{"property": "how strain changes a point defect's energies", "host": "wurtzite GaN", "formula": "GaN", "defect": "Be on a site of Ga paired with S on a site of N", "symbol": "Be_Ga–S_N", "method": "Plane-wave PAW DFT, in a supercell of 156 sites with one k-point away from Γ, Gaussian smearing of 0.01 eV and no symmetry, at 0 K and without vibrations, dispersion or spin–orbit coupling. Each charge starts from its own lowest site, structure and spin, which a search of many sites, rebonded shapes and random moves had found in r²SCAN and HSE06, without strain and with an older build. HSE06 relaxed the atoms to 0.005 eV/Å without strain, and to 0.01 at each strain of the series. DD-r²SCAN and r²SCAN each moved the atoms again, without strain. Each method has its own lattice and elastic constants, and its cutoff's middle is 510 eV in HSE06, 570 eV in DD-r²SCAN and 570 eV in r²SCAN. DD-r²SCAN is a dielectric-dependent global hybrid on r²SCAN, whose 18.4% of exact exchange is the inverse of r²SCAN's optical permittivity. G₀W₀ gives only the slope of the host's gap, on r²SCAN's orbitals and lattice and among 6×6×2 k-points, and warned that its gap or screening isn't converged. Each relaxed cell was searched for lower electronic states. A strained one starts from the unstrained structure and magnetic order, so another form may come lower under strain. Dipoles come from the stress less the perfect supercell's, averaged over the defect's own symmetry.", "known_error": "Against measurements, and as a share of their mean size, HSE06 missed the volumes of 12 dopants in Si, Ge, GaAs and diamond by 20% on average, the pressure shifts of 16 levels in Si, Ge, GaAs and InP by 19%, and the traceless dipoles of 6 defects in Si and diamond by 26%, with every clear sign right. Most of those levels' shifts are largely the band's own. No other host was checked, and so no oxide or nitride.", "definitions": "Strain and stress are positive in tension. The conventional cell's a lies along x and its b in the plane of x and y, and tensors are listed as xx, yy, zz, yz, xz and xy. The elastic dipole is minus the formation energy's slope in the strain, with the atoms' chemical potentials fixed. The relaxation volume is that energy's slope in the pressure, where 1 Å³ is 6.24 meV/GPa. It's the crystal's change of volume at a fixed number of sites. An atom's listed neighbours are only its nearest, and may leave out bonds that are over about a tenth longer. Under biaxial strain the crystal is a film on the named plane with a free face, and under uniaxial stress a bar along the named direction with free sides, both by linear elasticity. Slopes are for the printed orientation under each equivalent plane or direction. The series takes at each sign the one that lowers the energy most, as if the defect could turn. The values hold only for the printed form and its copies under the host's symmetry. Any form on an unlike site or along an unlike bond (basal instead of along c, or the reverse) wasn't strained, though it can lie close in energy and have slopes of the other sign.", "notes": [], "host_crystal": {"space_group": "P6_3mc", "a_b_c_Å": {"HSE06": [3.185, 3.185, 5.178], "DD-r²SCAN": [3.171, 3.171, 5.157], "r²SCAN": [3.184, 3.184, 5.184]}, "volume_per_atom_Å3": {"HSE06": 11.37, "DD-r²SCAN": 11.23, "r²SCAN": 11.38}, "bulk_modulus_GPa": {"HSE06": 199, "DD-r²SCAN": 209, "r²SCAN": 196}, "elastic_constants_in_HSE06_GPa": {"C11": 368, "C12": 134, "C13": 96, "C33": 402, "C44": 101, "C66": 117}, "band_gap_eV": {"HSE06": 3.22, "DD-r²SCAN": 3.81, "r²SCAN": 2.37}, "gap_under_pressure_meV_per_GPa": {"HSE06": 38.6, "DD-r²SCAN": 37.6, "r²SCAN": 35.7, "G₀W₀": 46.2}}, "states": [{"charge": 0, "net_spin_μB": 0, "structure_in_HSE06": {"point_group_within_0.1_Å": "m", "in_words": "One Be has 3 N at 1.76 to 1.77 Å and 1 S at 2.14 Å, and lies 0.34 Å from a site of Ga, which in the perfect crystal has 4 neighbours at a mean 1.95 Å. One S has 1 Be at 2.14 Å and 3 Ga at 2.25 to 2.26 Å, and lies 0.15 Å from a site of N, which in the perfect crystal has 4 neighbours at a mean 1.95 Å.", "nearest_atoms_Å": ["Be 0.00 -1.00 0.36", "S 0.00 1.00 -0.36", "N 1.50 -1.60 -0.34", "N -1.50 -1.60 -0.34", "N 0.00 -0.73 2.11", "Ga -1.79 2.18 0.33", "Ga 1.79 2.18 0.33", "Ga 0.00 1.15 -2.62"]}, "Bader_charges_and_volumes_in_HSE06": "Be +1.71 e and 1.7 Å³; S -1.14 e and 21.0 Å³; the perfect host's Ga +1.69 e and 9.1 Å³; the perfect host's N -1.69 e and 13.7 Å³", "elastic_dipole_eV": {"HSE06": [4.0, 7.1, 5.2, -1.2, 0.0, 0.0], "DD-r²SCAN": [4.6, 7.6, 5.7, -1.2, 0.0, 0.0], "r²SCAN": [4.2, 7.1, 5.3, -1.1, 0.0, 0.0]}, "relaxation_volume_Å3": {"HSE06": 4.4, "DD-r²SCAN": 4.6, "r²SCAN": 4.5}, "slopes_of_the_formation_energy": {"meV_per_%_of_biaxial_strain": {"(0 0 1)": {"HSE06": -86, "DD-r²SCAN": -94, "r²SCAN": -88}}, "meV_per_%_of_strain_under_uniaxial_stress": {"[1 0 0]": {"HSE06": -9, "DD-r²SCAN": -11, "r²SCAN": -11}, "[1 1 0], [0 1 0]": {"HSE06": -39, "DD-r²SCAN": -42, "r²SCAN": -39}}}}], "agreement_of_the_methods": "Each of the defect's volumes and slopes has 3 methods. Of the 4 that aren't close to zero, they agree on every sign, and their range is a median 7% of the largest size.", "series_in_HSE06": {"hydrostatic_pressure": {"volume_change_%": [-1.5, 0.0, 1.5], "pressure_GPa": [3.09, 0.0, -2.88], "band_gap_eV": [3.341, 3.225, 3.11], "charge_0": {"change_in_formation_energy_meV": [81, 0, -82], "mean_distance_from_Be_to_its_3_nearest_N_Å": [1.749, 1.761, 1.773], "mean_distance_from_S_to_its_1_nearest_Be_Å": [2.123, 2.138, 2.153]}}, "biaxial_strain_on_(0 0 1)": {"strain_%": [-2.0, -1.0, 0.0, 1.0, 2.0], "stress_GPa": [-9.77, -4.71, 0.0, 4.37, 8.4], "volume_change_per_unit_strain": 1.52, "band_gap_eV": [3.321, 3.282, 3.225, 3.094, 2.944], "charge_0": {"change_in_formation_energy_meV": [166, 84, 0, -88, -178], "mean_distance_from_Be_to_its_3_nearest_N_Å": [1.742, 1.752, 1.761, 1.771, 1.78], "mean_distance_from_S_to_its_1_nearest_Be_Å": [2.096, 2.116, 2.138, 2.161, 2.186]}}, "uniaxial_stress_along_[1 0 0]_unless_another_is_named": {"strain_%": [-1.0, 0.0, 1.0], "stress_GPa": [-3.15, 0.0, 3.02], "volume_change_per_unit_strain": 0.52, "band_gap_eV": [3.206, 3.225, 3.166], "charge_0": {"direction": ["[1 0 0]", null, "[1 1 0]"], "change_in_formation_energy_meV": [8, 0, -40], "mean_distance_from_Be_to_its_3_nearest_N_Å": [1.754, 1.761, 1.762], "mean_distance_from_S_to_its_1_nearest_Be_Å": [2.139, 2.138, 2.15]}}}, "run_times": ["HSE06 relaxation and search for lower states of the perfect supercell, in the DFT code (156 atoms): 30 s on one H200.", "HSE06 relaxation and search for lower states, in the DFT code (156 atoms): 33 s on one H100.", "HSE06 relaxations and searches for lower states under strain of the perfect supercell, in the DFT code, 3 runs (156 atoms): 46 to 88 s each on one H200.", "HSE06 relaxations and searches for lower states under strain of the perfect supercell, in the DFT code (156 atoms): 52 s on one H100.", "HSE06 relaxations and searches for lower states under strain, in the DFT code (156 atoms): 198 s on one H100.", "DD-r²SCAN relaxation and search for lower states of the perfect supercell, in the DFT code (156 atoms): 40 s on one H200.", "DD-r²SCAN relaxation and search for lower states, in the DFT code (156 atoms): 39 s on one H100.", "r²SCAN relaxation and search for lower states of the perfect supercell, in the DFT code (156 atoms): 181 s on 8 vCPUs (AMD EPYC).", "r²SCAN relaxation and search for lower states, in the DFT code (156 atoms): 274 s on 8 vCPUs (AMD EPYC 9755)."]}